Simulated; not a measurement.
{"material": "I4/mcm Mo₂B(211) on Pm-3m SrZrO₃(100)", "family": "metals on semiconductors and insulators", "design": {"substrate": "SrZrO3 Pm-3m", "film": "Mo2B", "fit": 1}, "method": "One abrupt interface between two stoichiometric slabs in vacuum, at 0 K, with the film strained to the substrate. Indices are on the axes of each space group's standard setting. Each crystal was relaxed beforehand in r²SCAN+rVV10 in VASP. The learned potential PET-MAD ranked its faces and endings, and with D3 chose the arrangement, and but for magnetic metals and some other magnets set the film's thinning and inner displacements and each slab's far face, which DFT holds as they are. r²SCAN+rVV10 in our DFT code (PAW, 480 eV, dipole correction) relaxed up to 6 Å on each side of the interface, and the same atoms of each slab alone, for up to three pairs of endings. The values are those of the pair with the highest work of separation less the cost of its two cuts, which is the potential's less what the bare slabs gain in DFT. Band edges are those of the unstrained bulk crystals in HSE06, plus any spin–orbit shift from r²SCAN in VASP, lined up by the atoms' potentials in each slab's middle, and followed to the interface along any field there.", "check_against_measurements": {"summary": "The barriers were compared with published measurements on 249 pairs, whatever face was measured and with a pair's two barriers related by its measured gap, and were 0.45 eV off for electrons and 0.53 for holes (root mean square), with the largest misses on wide gaps. Their differences between two substrates under one metal beat predicting none, though for electrons only narrowly without the gaps of over 5 eV, but those between two metals on one substrate didn't: they were 0.44 eV off against 0.38, though 70% of those measured at 0.2 eV or more had the right sign. The works were compared with those of 62 pairs, mostly from liquid drops on ceramics or glass and then raised by 28% (the median by which the solid metals' calculated surface energies exceed their liquids' measured surface tensions), and were 0.76 J/m² too high on average, most of all on nitrides, SiC and diamond, and their differences were worse than predicting none (1.04 against 0.54 J/m²). The dipole is unchecked. Where two metals' barriers were calculated to differ by 0.65 eV or more, the measured difference was typically a third of that, so a ranking of metals is the calculation's, and may not hold in real contacts. The 25 electron barriers that were calculated at 0.6 eV or less, with 1.5 eV or more for holes, were 0.5 eV too low on average. About a fifth of the library was added after this comparison: most of its magnets, ordered alloys and semimetals, every crystal of over 24 atoms, and those with Pr, Nd or a noble gas. Eleven electron barriers with those metals, seven of them Cr's, were then 0.77 eV off, or 0.43 without Cr on BN, which was 2.2 eV too low. Three more were stopped unfinished.", "properties": {"electron barrier": {"bar": "missed, with an error in a change of substrate of 0.63 eV, against a bar of 0.40 and 1.31 for predicting no change", "least_change_taken_as_resolved": "0.65 eV"}, "hole barrier": {"bar": "missed, with an error in a change of substrate of 0.80 eV, against a bar of 0.40 and 1.71 for predicting no change", "least_change_taken_as_resolved": "0.8 eV"}}, "failed": {"a barrier's change between two metals on one substrate": "an error of 0.44 eV, against a bar of 0.40 and 0.38 for predicting no change", "work of separation": "an error in a change of 1.04 J/m², against a bar of 0.45 and 0.54 for predicting no change"}}, "known_limit": "Against measurements of liquid metals on crystals with a gap, this method's works of separation did worse than predicting no change. They are those of ideal, clean faces, and can be many times the measured ones, above all on diamond, SiC and nitrides.", "warnings": ["Nothing tests how far the two crystals would react in time, or whether this interface could be grown. Other faces, endings or oxygen contents can give very different values."], "substrate": {"formula": "SrZrO3", "space_group": "Pm-3m", "lattice_lengths_A": [4.14, 4.14, 4.14], "face": "(100)", "cells_in_the_ending": 1, "outer_planes_before_relaxing": "ZrO₂, SrO at 2.1 Å", "on_the_relaxed_bare_face": "each element's outermost atom lies at a depth of 0.0 Å for O, 0.4 Å for Zr and 2.2 Å for Sr", "hse06_gap_eV": 4.85, "r2scan_rvv10_gap_without_spin_orbit_coupling_eV": 3.9, "spin_orbit_coupling_included": true, "bare_ionisation_energy_eV": 6.04, "bare_electron_affinity_eV": 1.19}, "film": {"formula": "Mo2B", "space_group": "I4/mcm", "lattice_lengths_A": [5.533, 5.533, 4.753], "face": "(211)", "cells_in_the_ending": 1, "outer_planes_before_relaxing": "MoB, Mo₂ at 0.5 Å, MoB at 1.0 Å, MoB at 2.3 Å", "on_the_relaxed_bare_face": "each element's outermost atom lies at a depth of 0.0 Å for B and 0.2 Å for Mo", "note": "The lattice lengths are the unstrained crystal's, and the bare levels the strained film's.", "bare_work_function_eV": 4.74}, "fit": "2 cells of Mo₂B(211) on 4 of SrZrO₃(100), with [11-3] along [010], in 68.6 Å² and 172 atoms; the film is strained by +2.3% and +1.0% in the plane and −1.0% along its normal", "values": {"electron_barrier_eV": 1.47, "hole_barrier_eV": 3.37, "work_of_separation_J_per_m2": 2.02, "shortest_distance_across_A": 2.14, "interface_dipole_eV": 2.07}, "standard_errors": {}, "definitions": {"electron_barrier_eV": "The substrate's conduction edge less the Fermi level.", "hole_barrier_eV": "The Fermi level less the substrate's valence edge.", "work_of_separation_J_per_m2": "The energy to part the interface into two relaxed slabs, with the film still strained.", "shortest_distance_across_A": "The shortest distance between an atom of the substrate and one of the film.", "interface_dipole_eV": "How far joining raises the film's levels against the substrate's, from where a common vacuum level puts them."}, "search": ["the learned potential PET-MAD, with D3's dispersion, relaxed 32 placings of 2 pairs of endings, and has a work of separation of 2.09 J/m² for this one", "SrZrO₃ ends, before relaxing and in one cell of its face, in ZrO₂, SrO at 2.1 Å", "Mo₂B ends, before relaxing and in one cell of its face, in MoB, Mo₂ at 0.5 Å, MoB at 1.0 Å, MoB at 2.3 Å"], "other_endings": ["in the same DFT with SrZrO₃ ending in SrO, ZrO₂ at 2.1 Å, which ranks 0.26 J/m² behind: electron barrier 0.99 eV, hole barrier 3.86 eV, dipole +3.37 eV and work of separation 1.72 J/m², with a bare ionisation energy of 5.23 eV for SrZrO₃ and Mo–O nearest across (its joined cell's furthest atom, of O, moved 0.72 Å)"], "bonding": "shortest distance across 2.14 Å (Mo–O, the film's atom first); contacts within 1.17 times their covalent radii and 0.7 Å of both atoms' shortest: Mo–O 11.7 per nm² at 2.14–2.49 Å, B–Zr 5.8 per nm² at 2.37–2.96 Å, Mo–Zr 4.4 per nm² at 2.75–2.99 Å", "structure": {"cell_A": [[-8.28, 0.0, 0.0], [-4.14, -8.28, 0.0], [0.0, 0.0, 46.08]], "symbols": "Sr O Zr O O Sr O Zr O O Sr O Zr O O Sr O Zr O O Sr O Zr O O Sr O Zr O O Sr O Zr O O Sr O Zr O O Sr O Zr O O Sr O Zr O O Sr O Zr O O Sr O Zr O O Sr O Zr O O Sr O Zr O O Sr O Zr O O Sr O Zr O O Sr O Zr O O Sr O Zr O O Sr O Zr O O Sr O Zr O O B Mo Mo Mo Mo B B Mo Mo Mo Mo B B Mo Mo Mo Mo B B Mo Mo Mo Mo B B Mo Mo Mo Mo B B Mo Mo Mo Mo B B Mo Mo Mo Mo B B Mo Mo Mo Mo B B Mo Mo Mo Mo B B Mo Mo Mo Mo B B Mo Mo Mo Mo B B Mo Mo Mo Mo B", "substrate_atoms": 100, "positions_from_the_learned_potential_A": [[-8.27, -4.13, 7.35], [-6.23, -2.09, 7.04], [-6.21, -2.07, 9.06], [-8.28, -2.08, 9.12], [-6.21, -4.14, 9.12], [-8.28, -4.14, 11.25], [-6.21, -2.07, 11.19], [-6.21, -2.07, 13.25], [-8.28, -2.07, 13.25], [-6.21, -4.14, 13.25], [-8.28, -4.14, 15.32], [-6.21, -2.07, 15.32], [-6.21, -2.07, 17.39], [-8.28, -2.07, 17.39], [-6.21, -4.14, 17.39], [-8.28, -4.14, 19.46], [-6.21, -2.07, 19.46], [-6.18, -2.08, 21.52], [-8.26, -2.17, 21.7], [-6.3, -4.16, 21.66], [-8.23, -4.33, 23.51], [-5.68, -1.87, 23.56], [-6.15, -2.18, 25.55], [-8.15, -2.05, 24.78], [-6.05, -4.2, 25.25], [-4.13, -4.13, 7.35], [-2.09, -2.09, 7.04], [-2.07, -2.07, 9.06], [-4.14, -2.08, 9.12], [-2.07, -4.14, 9.12], [-4.14, -4.14, 11.25], [-2.07, -2.07, 11.19], [-2.07, -2.07, 13.25], [-4.14, -2.07, 13.25], [-2.07, -4.14, 13.25], [-4.14, -4.14, 15.32], [-2.07, -2.07, 15.32], [-2.07, -2.07, 17.39], [-4.14, -2.07, 17.39], [-2.07, -4.14, 17.39], [-4.14, -4.14, 19.46], [-2.07, -2.07, 19.46], [-2.06, -2.08, 21.5], [-4.13, -2.18, 21.23], [-10.21, -4.16, 21.62], [-4.16, -4.07, 23.46], [-2.54, -1.93, 23.54], [-1.75, -2.0, 25.39], [-4.17, -2.18, 26.29], [-2.32, -4.0, 25.46], [-8.27, -8.27, 7.35], [-6.23, -6.23, 7.04], [-6.21, -6.21, 9.06], [-8.28, -6.22, 9.12], [-2.07, -0.0, 9.12], [-4.14, -0.0, 11.25], [-6.21, -6.21, 11.19], [-6.21, -6.21, 13.25], [-8.28, -6.21, 13.25], [-2.07, 0.0, 13.25], [-4.14, 0.0, 15.32], [-6.21, -6.21, 15.32], [-6.21, -6.21, 17.39], [-8.28, -6.21, 17.39], [-2.07, 0.0, 17.39], [-4.14, 0.0, 19.46], [-6.21, -6.21, 19.46], [-6.23, -6.24, 21.53], [-8.28, -6.42, 21.31], [-1.79, -0.01, 21.45], [-8.3, -8.2, 23.72], [-6.67, -6.36, 23.58], [-6.23, -6.27, 25.66], [-8.44, -6.0, 25.98], [-2.36, -0.08, 25.71], [-12.41, -8.27, 7.35], [-10.37, -6.23, 7.04], [-10.35, -6.21, 9.06], [-4.14, -6.22, 9.12], [-6.21, -0.0, 9.12], [-8.28, -0.0, 11.25], [-10.35, -6.21, 11.19], [-10.35, -6.21, 13.25], [-4.14, -6.21, 13.25], [-6.21, 0.0, 13.25], [0.0, 0.0, 15.32], [-10.35, -6.21, 15.32], [-10.35, -6.21, 17.39], [-4.14, -6.21, 17.39], [-6.21, 0.0, 17.39], [0.0, 0.0, 19.46], [-10.35, -6.21, 19.46], [-10.32, -6.22, 21.52], [-4.14, -6.05, 21.67], [-6.43, -0.01, 21.46], [-12.35, -8.24, 23.28], [-10.05, -6.32, 23.62], [-10.72, -6.09, 25.62], [-4.27, -6.36, 24.84], [-10.3, -8.22, 26.03], [-9.35, -7.35, 39.04], [-5.4, -6.81, 38.85], [-10.82, -5.5, 38.76], [-8.09, -5.38, 38.62], [-7.26, -0.05, 38.44], [-9.7, -3.51, 38.53], [-7.05, -3.93, 37.01], [-9.39, -7.41, 36.81], [-6.56, -6.22, 36.66], [-3.75, -6.04, 36.6], [-9.27, -4.8, 36.29], [-7.42, -0.07, 36.13], [-4.99, -0.45, 34.89], [-5.13, -8.05, 34.73], [-10.58, -6.8, 34.43], [-7.87, -6.77, 34.4], [-7.14, -1.33, 34.05], [-9.21, -4.85, 33.88], [-7.09, -5.18, 32.79], [-5.02, -0.43, 32.61], [-8.46, -3.28, 32.25], [-11.94, -7.39, 32.24], [-9.11, -6.13, 31.92], [-7.18, -1.32, 31.78], [-11.02, -5.84, 30.62], [-7.05, -5.22, 30.38], [-10.47, -8.14, 30.08], [-9.72, -3.85, 30.0], [-4.89, -6.78, 29.86], [-9.15, -6.17, 29.61], [-6.65, -6.49, 28.33], [-11.11, -5.85, 28.42], [-8.27, -4.69, 27.94], [-7.5, -0.39, 27.8], [-8.93, -7.3, 27.62], [-4.86, -6.73, 27.68], [-3.14, -3.21, 39.04], [-7.47, -2.67, 38.85], [-4.61, -1.36, 38.76], [-1.88, -1.24, 38.62], [-5.19, -4.19, 38.44], [-7.63, -7.65, 38.53], [-4.98, -8.07, 37.01], [-3.18, -3.27, 36.81], [-8.63, -2.08, 36.66], [-5.82, -1.9, 36.6], [-3.06, -0.66, 36.29], [-5.35, -4.21, 36.13], [-2.92, -4.59, 34.89], [-7.2, -3.91, 34.73], [-4.37, -2.66, 34.43], [-1.66, -2.63, 34.4], [-5.07, -5.47, 34.05], [-3.0, -0.71, 33.88], [-0.88, -1.04, 32.79], [-2.95, -4.57, 32.61], [-6.4, -7.42, 32.25], [-5.73, -3.24, 32.24], [-2.9, -1.99, 31.89], [-5.12, -5.45, 31.78], [-4.83, -1.68, 30.58], [-0.83, -1.1, 30.4], [-4.25, -3.93, 30.1], [-7.67, -8.02, 29.98], [-6.96, -2.6, 29.83], [-2.92, -2.0, 29.54], [-8.81, -2.37, 28.21], [-4.84, -1.76, 28.27], [-1.96, -0.39, 27.92], [-5.53, -4.53, 27.95], [-2.81, -3.34, 27.57], [-7.07, -2.67, 27.7]], "relaxed_positions_A": [[-8.27, -4.13, 7.35], [-6.23, -2.09, 7.04], [-6.21, -2.07, 9.06], [-8.28, -2.08, 9.12], [-6.21, -4.14, 9.12], [-8.28, -4.14, 11.25], [-6.21, -2.07, 11.19], [-6.21, -2.07, 13.25], [-8.28, -2.07, 13.25], [-6.21, -4.14, 13.25], [-8.28, -4.14, 15.32], [-6.21, -2.07, 15.32], [-6.21, -2.07, 17.39], [-8.28, -2.07, 17.39], [-6.21, -4.14, 17.39], [-8.28, -4.14, 19.46], [-6.21, -2.07, 19.46], [-6.18, -2.08, 21.52], [-8.26, -2.16, 21.66], [-6.31, -4.16, 21.66], [-8.26, -4.35, 23.51], [-5.67, -1.89, 23.57], [-6.18, -2.18, 25.56], [-8.15, -2.1, 24.74], [-5.99, -4.21, 25.38], [-4.13, -4.13, 7.35], [-2.09, -2.09, 7.04], [-2.07, -2.07, 9.06], [-4.14, -2.08, 9.12], [-2.07, -4.14, 9.12], [-4.14, -4.14, 11.25], [-2.07, -2.07, 11.19], [-2.07, -2.07, 13.25], [-4.14, -2.07, 13.25], [-2.07, -4.14, 13.25], [-4.14, -4.14, 15.32], [-2.07, -2.07, 15.32], [-2.07, -2.07, 17.39], [-4.14, -2.07, 17.39], [-2.07, -4.14, 17.39], [-4.14, -4.14, 19.46], [-2.07, -2.07, 19.46], [-2.06, -2.08, 21.52], [-4.12, -2.19, 21.24], [-10.2, -4.16, 21.62], [-4.16, -4.07, 23.5], [-2.5, -1.93, 23.55], [-1.72, -2.01, 25.43], [-4.18, -2.19, 26.3], [-2.32, -4.02, 25.44], [-8.27, -8.27, 7.35], [-6.23, -6.23, 7.04], [-6.21, -6.21, 9.06], [-8.28, -6.22, 9.12], [-2.07, -0.0, 9.12], [-4.14, -0.0, 11.25], [-6.21, -6.21, 11.19], [-6.21, -6.21, 13.25], [-8.28, -6.21, 13.25], [-2.07, 0.0, 13.25], [-4.14, 0.0, 15.32], [-6.21, -6.21, 15.32], [-6.21, -6.21, 17.39], [-8.28, -6.21, 17.39], [-2.07, 0.0, 17.39], [-4.14, 0.0, 19.46], [-6.21, -6.21, 19.46], [-6.23, -6.24, 21.54], [-8.28, -6.42, 21.29], [-1.8, -0.02, 21.46], [-8.27, -8.22, 23.72], [-6.68, -6.34, 23.58], [-6.23, -6.29, 25.67], [-8.44, -6.05, 25.94], [-2.36, -0.1, 25.68], [-12.41, -8.27, 7.35], [-10.37, -6.23, 7.04], [-10.35, -6.21, 9.06], [-4.14, -6.22, 9.12], [-6.21, -0.0, 9.12], [-8.28, -0.0, 11.25], [-10.35, -6.21, 11.19], [-10.35, -6.21, 13.25], [-4.14, -6.21, 13.25], [-6.21, 0.0, 13.25], [0.0, 0.0, 15.32], [-10.35, -6.21, 15.32], [-10.35, -6.21, 17.39], [-4.14, -6.21, 17.39], [-6.21, 0.0, 17.39], [0.0, 0.0, 19.46], [-10.35, -6.21, 19.46], [-10.32, -6.23, 21.52], [-4.14, -6.05, 21.65], [-6.43, -0.02, 21.45], [-12.35, -8.26, 23.29], [-10.04, -6.35, 23.6], [-10.72, -6.11, 25.58], [-4.27, -6.35, 24.82], [-10.37, -8.23, 25.99], [-9.39, -7.29, 39.07], [-5.44, -6.76, 38.87], [-10.87, -5.45, 38.78], [-8.13, -5.32, 38.64], [-7.3, 0.01, 38.46], [-9.74, -3.45, 38.56], [-7.09, -3.87, 37.03], [-9.44, -7.36, 36.84], [-6.6, -6.16, 36.69], [-3.8, -5.98, 36.63], [-9.31, -4.74, 36.31], [-7.46, -0.01, 36.16], [-5.03, -0.39, 34.92], [-5.17, -7.99, 34.75], [-10.63, -6.75, 34.46], [-7.91, -6.71, 34.42], [-7.19, -1.27, 34.08], [-9.26, -4.8, 33.9], [-7.13, -5.13, 32.82], [-5.06, -0.37, 32.64], [-8.49, -3.2, 32.29], [-11.97, -7.36, 32.26], [-9.17, -6.05, 31.92], [-7.17, -1.27, 31.78], [-11.15, -5.78, 30.65], [-7.07, -5.17, 30.44], [-10.5, -8.07, 30.09], [-9.79, -3.8, 30.03], [-4.96, -6.71, 29.86], [-9.15, -6.1, 29.62], [-6.7, -6.44, 28.32], [-11.12, -5.79, 28.42], [-8.33, -4.64, 27.98], [-7.55, -0.33, 27.81], [-8.94, -7.24, 27.64], [-4.89, -6.65, 27.7], [-3.18, -3.15, 39.07], [-7.51, -2.62, 38.87], [-4.66, -1.31, 38.78], [-1.92, -1.18, 38.64], [-5.24, -4.13, 38.46], [-7.67, -7.59, 38.56], [-5.02, -8.01, 37.03], [-3.23, -3.22, 36.84], [-8.67, -2.02, 36.69], [-5.86, -1.84, 36.63], [-3.1, -0.61, 36.31], [-5.39, -4.15, 36.16], [-2.96, -4.53, 34.92], [-7.24, -3.85, 34.75], [-4.42, -2.61, 34.46], [-1.7, -2.57, 34.42], [-5.12, -5.41, 34.08], [-3.05, -0.66, 33.9], [-0.92, -0.99, 32.82], [-2.99, -4.51, 32.64], [-6.44, -7.34, 32.29], [-5.77, -3.22, 32.26], [-2.96, -1.91, 31.9], [-5.1, -5.41, 31.78], [-4.9, -1.64, 30.61], [-0.86, -1.06, 30.43], [-4.3, -3.88, 30.1], [-7.73, -7.99, 30.01], [-7.03, -2.55, 29.83], [-2.97, -1.96, 29.53], [-8.88, -2.32, 28.16], [-4.87, -1.7, 28.27], [-2.0, -0.33, 27.94], [-5.63, -4.45, 27.94], [-2.81, -3.36, 27.57], [-7.12, -2.59, 27.7]], "largest_force_eV_per_A": 0.022}, "run_times": ["structure search with the learned potential PET-MAD and D3 (172 atoms): 335 s on 16 vCPUs (AMD EPYC).", "r²SCAN+rVV10 potentials and edges of a bulk crystal in our DFT code (5 atoms): 4 s on 16 vCPUs (AMD EPYC).", "HSE06 band edges of a bulk crystal in our DFT code (5 atoms): 7 s on 16 vCPUs (AMD EPYC).", "r²SCAN+rVV10 relaxation of a slab in our DFT code, 5 runs (72 to 172 atoms): 66 to 696 s each on 16 vCPUs (AMD EPYC, Intel Xeon).", "r²SCAN+rVV10 single point of a slab in our DFT code, 5 runs (72 to 172 atoms): 163 to 779 s each on 16 vCPUs (Intel Xeon)."]}